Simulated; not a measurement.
{"formula": "Fr3GaF6", "space_group": "Fm-3m", "property": "relaxed structure and formation energy", "method": {"name": "r²SCAN", "program": "dft", "known_error": "On oxides and halides in our tests, it missed measured formation enthalpies by 0.07 eV per atom and volumes by 1% on average."}, "notes": ["A learned potential took the relaxation's first steps, and DFT finished it. No distortion of lower symmetry was looked for, except any that an order of spins or orbitals brings, so the crystal may be unstable against one.", "The values with spin–orbit coupling rest on a further run, with no atom moved. All the others leave it out.", "The hull is built from a list of measured and predicted phases of these elements, in the same method. Most of those were relaxed by a learned potential and then loosely by DFT, which in a few left the potential's cell as it was.", "A label such as Fr1 counts that element's sites, in the structure's order.", "The formation energy is relative to bcc Fr (a calculated form, as the solid has never been made), α-Ga and F₂ molecules.", "Our list of phases has no other structure of this formula, so none was compared.", "Nearly all the compounds of Fr from which the hull is built are copies of like elements' compounds, so a missing competing phase is likelier than usual.", "Francium has no stable isotope, so this crystal is radioactive.", "The gap of a halide in r²SCAN is typically 25 to 35% too narrow, by our tests.", "With spin–orbit coupling a gap in r²SCAN is usually too narrow, so it needn't be nearer the real one than the gap without."], "values": {"formation_energy_eV_per_atom": -2.982, "energy_above_hull_meV_per_atom": 0, "band_gap_eV": 6.24, "gap_is_direct": false, "least_direct_gap_eV": 6.42, "density_g_per_cm3": 6.48, "volume_Å3_per_atom": 21.87, "magnetic_order": "none", "formation_energy_with_spin_orbit_eV_per_atom": -2.982, "band_gap_with_spin_orbit_eV": 5.98, "least_direct_gap_with_spin_orbit_eV": 6.43, "dimensions_of_bonding": 3, "is_polar": false, "nearest_neighbours_Å": {"Ga–F": 1.9, "Fr–F": 2.88}, "neighbours": {"Fr1": "6 F at 2.88 Å [FrF₆ octahedron]", "Fr2": "12 F at 3.42 Å [distorted FrF₁₂ cuboctahedron]", "Ga": "6 F at 1.90 Å [GaF₆ octahedron]", "F": "1 Ga at 1.90 Å and 5 Fr (1 at 2.88 and 4 at 3.42 Å)"}, "lowest_mixture_of_other_formulas": [{"formula": "Fr2GaF5", "space_group": "P4/mmm", "share_of_atoms": 0.8, "formation_energy_eV_per_atom": -3.003, "structure_is_by_analogy": true}, {"formula": "FrF", "space_group": "Fm-3m", "share_of_atoms": 0.2, "formation_energy_eV_per_atom": -2.761, "structure_is_by_analogy": true}], "energy_above_that_mixture_meV_per_atom": -27}, "structure": {"cell": {"a": 9.564}, "sites": [["Fr", "4a", 0, 0, 0], ["Fr", "8c", 0.25, 0.25, 0.25], ["Ga", "4b", 0.5, 0.5, 0.5], ["F", "24e", 0.301, 0, 0]], "relaxed_in": "r²SCAN", "before_relaxation": {"source": "a guess, made by putting other elements into another crystal's structure, with its cell estimated from like compounds, by learned potentials and a fit to DFT's volumes", "space_group": "Fm-3m", "cell": {"a": 9.585}, "sites": [["Fr", "4a", 0, 0, 0], ["Fr", "8c", 0.25, 0.25, 0.25], ["Ga", "4b", 0.5, 0.5, 0.5], ["F", "24e", 0.2974, 0, 0]]}}, "notes_on_the_results": {"notes": ["The relaxed crystal is itself among the listed phases, one built by analogy with a form of Cs₃GaF₆.", "No moments survive from a start with parallel spins.", "The band gap is indirect, from L to Γ. The least direct gap lies at Γ."]}, "run_times": {"relaxation_and_ground_state": ["The learned potential PET-MAD, first guess at the structure, which DFT may not use (10 atoms): 11 s on 4 vCPUs (AMD EPYC).", "r²SCAN single point, 3 runs (10 atoms): from 5 s (3×3×3 k-mesh) to 15 s (6×6×6 k-mesh) on 4 vCPUs (Intel Xeon), summing to 35 s.", "r²SCAN relaxation (10 atoms, 4×4×4 k-mesh, 5 steps): 34 s on 4 vCPUs (Intel Xeon).", "r²SCAN single point with band energies, 2 runs (10 atoms, 4×4×4 k-mesh): 11 s (bands at 20 k-points) and 11 s (bands at 5 k-points) on 4 vCPUs (Intel Xeon).", "r²SCAN+SOC single point with band energies (10 atoms, 3×3×3 k-mesh, bands at 8 k-points): 51 s on 4 vCPUs (Intel Xeon).", "r²SCAN+SOC single point with band energies (10 atoms, 3×3×3 k-mesh, with a search for the band edges over many further k-points): 34 s on 16 vCPUs (AMD EPYC).", "Together these used 19 vCPU-minutes."]}}